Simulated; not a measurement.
{"property": "how strain changes a point defect's energies", "host": "silicon", "formula": "Si", "defect": "Te on a site of Si", "symbol": "Te_Si", "method": "Plane-wave PAW DFT, in a supercell of 256 sites with one k-point away from Γ, Gaussian smearing of 0.01 eV and no symmetry, at 0 K and without vibrations, dispersion or spin–orbit coupling. Each charge starts from its own lowest site, structure and spin, which a search of many sites, rebonded shapes and random moves had found in r²SCAN and HSE06, without strain and with an older build. HSE06 relaxed the atoms to 0.005 eV/Å without strain, and to 0.01 at each strain of the series. DD-r²SCAN and r²SCAN each moved the atoms again, without strain. Each method has its own lattice and elastic constants, and its cutoff's middle is 390 eV in HSE06, 450 eV in DD-r²SCAN and 450 eV in r²SCAN. DD-r²SCAN is a dielectric-dependent global hybrid on r²SCAN, whose 8.5% of exact exchange is the inverse of r²SCAN's optical permittivity. G₀W₀ gives only the slope of the host's gap, on r²SCAN's orbitals and lattice and among 6×6×6 k-points, and warned that its gap or screening isn't converged. Each relaxed cell was searched for lower electronic states, with an open shell's net spin held. A strained one starts from the unstrained structure and magnetic order, so another form may come lower under strain. Dipoles come from the stress less the perfect supercell's, averaged over the defect's own symmetry. Charged formation energies have Kumagai and Oba's correction, with r²SCAN's static permittivity and its slope in the strain. Their dipoles take the band edge's own slope, in place of the program's estimated offset.", "known_error": "Against measurements, and as a share of their mean size, HSE06 missed the volumes of 12 dopants in Si, Ge, GaAs and diamond by 20% on average, the pressure shifts of 16 levels in Si, Ge, GaAs and InP by 19%, and the traceless dipoles of 6 defects in Si and diamond by 26%, with every clear sign right. Most of those levels' shifts are largely the band's own. No other host was checked, and so no oxide or nitride.", "definitions": "Strain and stress are positive in tension. The conventional cell's a lies along x and its b in the plane of x and y, and tensors are listed as xx, yy, zz, yz, xz and xy. The elastic dipole is minus the formation energy's slope in the strain, with the atoms' chemical potentials fixed. The relaxation volume is that energy's slope in the pressure, where 1 Å³ is 6.24 meV/GPa. It's the crystal's change of volume at a fixed number of sites. An atom's listed neighbours are only its nearest, and may leave out bonds that are over about a tenth longer. A charged defect's values depend on where its electrons go, and have the Fermi level tied to the valence band's top unless they name the conduction band. Where a strain splits either edge, dipoles and slopes take its mean, while the series takes the highest valence state and the lowest conduction one. Under biaxial strain the crystal is a film on the named plane with a free face, and under uniaxial stress a bar along the named direction with free sides, both by linear elasticity.", "notes": [], "host_crystal": {"space_group": "Fd-3m", "a_b_c_Å": {"HSE06": [5.439, 5.439, 5.439], "DD-r²SCAN": [5.438, 5.438, 5.438], "r²SCAN": [5.444, 5.444, 5.444]}, "volume_per_atom_Å3": {"HSE06": 20.11, "DD-r²SCAN": 20.1, "r²SCAN": 20.17}, "bulk_modulus_GPa": {"HSE06": 98, "DD-r²SCAN": 99, "r²SCAN": 97}, "elastic_constants_in_HSE06_GPa": {"C11": 169, "C12": 63, "C44": 81}, "band_gap_eV": {"HSE06": 1.14, "DD-r²SCAN": 1.13, "r²SCAN": 0.77}, "gap_under_pressure_meV_per_GPa": {"HSE06": -17.8, "DD-r²SCAN": -17.0, "r²SCAN": -17.7, "G₀W₀": -15.4}, "dipole_to_add_per_unit_charge_for_the_conduction_band_in_HSE06_eV": [-1.7, -1.7, -1.7, 0.0, 0.0, 0.0]}, "states": [{"charge": 2, "net_spin_μB": 0, "structure_in_HSE06": {"point_group_within_0.04_Å": "-43m", "in_words": "One Te has 4 Si at 2.62 Å, and lies on a site of Si, which in the perfect crystal has 4 neighbours at a mean 2.35 Å.", "nearest_atoms_Å": ["Te 0.00 0.00 0.00", "Si 1.51 1.51 1.51", "Si 1.51 -1.51 -1.51", "Si -1.51 1.51 -1.51", "Si -1.51 -1.51 1.51"]}, "Bader_charges_and_volumes_in_HSE06": "Te -0.73 e and 33.5 Å³", "elastic_dipole_eV": {"HSE06": [8.2, 8.2, 8.2, 0.0, 0.0, 0.0], "DD-r²SCAN": [8.4, 8.4, 8.4, 0.0, 0.0, 0.0], "r²SCAN": [8.5, 8.5, 8.5, 0.0, 0.0, 0.0]}, "relaxation_volume_Å3": {"HSE06": 13.5, "DD-r²SCAN": 13.7, "r²SCAN": 14.0}, "relaxation_volume_with_the_Fermi_level_at_the_conduction_band_Å3": {"HSE06": 7.8, "DD-r²SCAN": 8.2, "r²SCAN": 8.3}, "slopes_of_the_formation_energy": {"meV_per_%_of_biaxial_strain": {"(0 0 1)": {"HSE06": -104, "DD-r²SCAN": -107, "r²SCAN": -107}}, "meV_per_%_of_strain_under_uniaxial_stress": {"[1 1 0]": {"HSE06": -48, "DD-r²SCAN": -50, "r²SCAN": -50}}}}, {"charge": 1, "net_spin_μB": 1, "structure_in_HSE06": {"point_group_within_0.04_Å": "-43m", "in_words": "One Te has 4 Si at 2.65 Å, and lies on a site of Si, which in the perfect crystal has 4 neighbours at a mean 2.35 Å.", "nearest_atoms_Å": ["Te 0.00 0.00 0.00", "Si 1.53 1.53 1.53", "Si 1.53 -1.53 -1.53", "Si -1.53 1.53 -1.53", "Si -1.53 -1.53 1.53"]}, "Bader_charges_and_volumes_in_HSE06": "Te -0.57 e and 33.1 Å³", "elastic_dipole_eV": {"HSE06": [7.5, 7.5, 7.5, 0.0, 0.0, 0.0], "DD-r²SCAN": [7.8, 7.8, 7.8, 0.0, 0.0, 0.0], "r²SCAN": [7.7, 7.7, 7.7, 0.0, 0.0, 0.0]}, "relaxation_volume_Å3": {"HSE06": 12.3, "DD-r²SCAN": 12.7, "r²SCAN": 12.8}, "relaxation_volume_with_the_Fermi_level_at_the_conduction_band_Å3": {"HSE06": 9.4, "DD-r²SCAN": 9.9, "r²SCAN": 10.0}, "slopes_of_the_formation_energy": {"meV_per_%_of_biaxial_strain": {"(0 0 1)": {"HSE06": -94, "DD-r²SCAN": -99, "r²SCAN": -98}}, "meV_per_%_of_strain_under_uniaxial_stress": {"[1 1 0]": {"HSE06": -44, "DD-r²SCAN": -46, "r²SCAN": -46}}}}, {"charge": 0, "net_spin_μB": 0, "structure_in_HSE06": {"point_group_within_0.04_Å": "-43m", "in_words": "One Te has 4 Si at 2.67 Å, and lies on a site of Si, which in the perfect crystal has 4 neighbours at a mean 2.35 Å. The host's other largest moves are Si by 0.32 Å, Si by 0.32 Å, Si by 0.32 Å and Si by 0.32 Å.", "nearest_atoms_Å": ["Te 0.00 0.00 0.00", "Si 1.54 1.54 1.54", "Si 1.54 -1.54 -1.54", "Si -1.54 1.54 -1.54", "Si -1.54 -1.54 1.54"]}, "Bader_charges_and_volumes_in_HSE06": "Te -0.48 e and 32.9 Å³", "elastic_dipole_eV": {"HSE06": [6.4, 6.4, 6.4, 0.0, 0.0, 0.0], "DD-r²SCAN": [6.7, 6.7, 6.7, 0.0, 0.0, 0.0], "r²SCAN": [6.6, 6.6, 6.6, 0.0, 0.0, 0.0]}, "relaxation_volume_Å3": {"HSE06": 10.5, "DD-r²SCAN": 10.9, "r²SCAN": 10.9}, "slopes_of_the_formation_energy": {"meV_per_%_of_biaxial_strain": {"(0 0 1)": {"HSE06": -80, "DD-r²SCAN": -85, "r²SCAN": -84}}, "meV_per_%_of_strain_under_uniaxial_stress": {"[1 1 0]": {"HSE06": -38, "DD-r²SCAN": -40, "r²SCAN": -39}}}}], "levels": [{"transition": "(+2/+1)", "above_the_valence_band_eV": {"HSE06": 0.72, "DD-r²SCAN": 0.64, "r²SCAN": 0.39}, "growth_of_its_distance_from_the_valence_band_meV_per_GPa": {"HSE06": -7, "DD-r²SCAN": -6, "r²SCAN": -7}, "growth_of_its_distance_from_the_conduction_band_meV_per_GPa": {"HSE06": -10, "DD-r²SCAN": -11, "r²SCAN": -10}}, {"transition": "(+1/0)", "above_the_valence_band_eV": {"HSE06": 1.01, "DD-r²SCAN": 0.94, "r²SCAN": 0.68}, "growth_of_its_distance_from_the_valence_band_meV_per_GPa": {"HSE06": -11, "DD-r²SCAN": -11, "r²SCAN": -12}, "growth_of_its_distance_from_the_conduction_band_meV_per_GPa": {"HSE06": -6, "DD-r²SCAN": -6, "r²SCAN": -6}}], "agreement_of_the_methods": "Each of the defect's volumes and slopes has 3 methods. Of the 15 that aren't close to zero, they agree on every sign, and their range is a median 5% of the largest size. They agree on the order of the charges' volumes.", "series_in_HSE06": {"hydrostatic_pressure": {"volume_change_%": [-1.5, 0.0, 1.5], "pressure_GPa": [1.52, 0.0, -1.42], "band_gap_eV": [1.109, 1.136, 1.162], "charge_+2": {"change_in_formation_energy_meV": [126, 0, -122], "the_same_at_the_conduction_band_meV": [72, 0, -70], "mean_distance_from_Te_to_its_4_nearest_Si_Å": [2.605, 2.618, 2.632]}, "charge_+1": {"change_in_formation_energy_meV": [114, 0, -112], "the_same_at_the_conduction_band_meV": [87, 0, -86], "mean_distance_from_Te_to_its_4_nearest_Si_Å": [2.635, 2.649, 2.664]}, "charge_0": {"change_in_formation_energy_meV": [96, 0, -96], "mean_distance_from_Te_to_its_4_nearest_Si_Å": [2.659, 2.674, 2.689]}, "(+2/+1)_above_the_valence_band_eV": [0.711, 0.722, 0.732], "(+1/0)_above_the_valence_band_eV": [0.989, 1.007, 1.024]}, "biaxial_strain_on_(0 0 1)": {"strain_%": [-2.0, -1.0, 0.0, 1.0, 2.0], "stress_GPa": [-3.92, -1.9, 0.0, 1.8, 3.49], "volume_change_per_unit_strain": 1.26, "band_gap_eV": [0.89, 1.015, 1.136, 0.965, 0.799], "rise_of_the_valence_top_beyond_its_mean_slope_meV": [97, 46, 0, 86, 169], "what_spin–orbit_coupling_would_add_to_that_rise_meV": [0, 0, 0, -14, -16], "charge_+2": {"change_in_formation_energy_meV": [395, 194, 0, 66, 125], "the_same_at_the_conduction_band_meV": [-97, -48, 0, -276, -549], "mean_distance_from_Te_to_its_4_nearest_Si_Å": [2.596, 2.607, 2.618, 2.63, 2.642]}, "charge_+1": {"change_in_formation_energy_meV": [254, 132, 0, -18, -56], "the_same_at_the_conduction_band_meV": [8, 11, 0, -189, -393], "mean_distance_from_Te_to_its_4_nearest_Si_Å": [2.623, 2.636, 2.649, 2.661, 2.671]}, "charge_0": {"change_in_formation_energy_meV": [95, 62, 0, -101, -243], "mean_distance_from_Te_to_its_4_nearest_Si_Å": [2.643, 2.659, 2.674, 2.685, 2.691]}, "(+2/+1)_above_the_valence_band_eV": [0.582, 0.661, 0.722, 0.638, 0.541], "(+1/0)_above_the_valence_band_eV": [0.848, 0.937, 1.007, 0.924, 0.821], "notes": ["At +2%, (+1/0) lies in the conduction band, so the charge 0 isn't stable in the gap there, though the supercell holds it."]}, "uniaxial_stress_along_[1 1 0]": {"strain_%": [-1.0, 0.0, 1.0], "stress_GPa": [-1.76, 0.0, 1.7], "volume_change_per_unit_strain": 0.59, "band_gap_eV": [1.027, 1.136, 1.048], "rise_of_the_valence_top_beyond_its_mean_slope_meV": [74, 0, 40], "what_spin–orbit_coupling_would_add_to_that_rise_meV": [-13, 0, -5], "charge_+2": {"change_in_formation_energy_meV": [195, 0, 30], "the_same_at_the_conduction_band_meV": [-23, 0, -147], "mean_distance_from_Te_to_its_4_nearest_Si_Å": [2.613, 2.618, 2.624]}, "charge_+1": {"change_in_formation_energy_meV": [110, 0, -17], "the_same_at_the_conduction_band_meV": [1, 0, -105], "mean_distance_from_Te_to_its_4_nearest_Si_Å": [2.643, 2.649, 2.653]}, "charge_0": {"change_in_formation_energy_meV": [22, 0, -63], "mean_distance_from_Te_to_its_4_nearest_Si_Å": [2.667, 2.674, 2.676]}, "(+2/+1)_above_the_valence_band_eV": [0.637, 0.722, 0.676], "(+1/0)_above_the_valence_band_eV": [0.919, 1.007, 0.961]}}, "run_times": ["HSE06 relaxation and search for lower states of the perfect supercell, in the DFT code (256 atoms): 30 s on one H200.", "HSE06 relaxation and search for lower states, in the DFT code, 3 runs (256 atoms): 39 to 44 s each on one H200.", "HSE06 relaxations and searches for lower states under strain of the perfect supercell, in the DFT code, 2 runs (256 atoms): 59 to 105 s each on one H100.", "HSE06 relaxations and searches for lower states under strain of the perfect supercell, in the DFT code (256 atoms): 61 s on one H200.", "HSE06 relaxations and searches for lower states under strain, in the DFT code, 3 runs (256 atoms): 243 to 296 s each on one H200.", "DD-r²SCAN relaxation and search for lower states of the perfect supercell, in the DFT code (256 atoms): 47 s on one H200.", "DD-r²SCAN relaxation and search for lower states, in the DFT code, 3 runs (256 atoms): 59 to 78 s each on one H200.", "r²SCAN relaxation and search for lower states of the perfect supercell, in the DFT code (256 atoms): 158 s on 16 vCPUs (AMD EPYC).", "r²SCAN relaxation and search for lower states, in the DFT code, 3 runs (256 atoms): 223 to 544 s each on 16 vCPUs (AMD EPYC, Intel Xeon)."]}